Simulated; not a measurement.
{"material": "P2₁/m HfS₃(001) on P4/nmm LaCuOSe(100)", "family": "junctions of semiconductors and insulators", "design": {"substrate": "LaCuOSe", "film": "HfS3", "fit": 1}, "method": "One abrupt interface between two stoichiometric slabs in vacuum, at 0 K, with the film strained to the substrate. Indices are on the axes of each space group's standard setting. Each crystal was relaxed beforehand in r²SCAN+rVV10 in VASP. The learned potential PET-MAD ranked its faces and endings, and with D3 chose the arrangement, and but for magnetic metals and some other magnets set the film's thinning and inner displacements and each slab's far face, which DFT holds as they are. r²SCAN+rVV10 in our DFT code (PAW, 480 eV, dipole correction) relaxed up to 6 Å on each side of the interface, and the same atoms of each slab alone, for up to three pairs of endings. The values are those of the pair with the highest work of separation less the cost of its two cuts, which is the potential's less what the bare slabs gain in DFT. Band edges are those of the unstrained bulk crystals in HSE06, plus any spin–orbit shift from r²SCAN in VASP, lined up by the atoms' potentials in each slab's middle, and followed to the interface along any field there.", "check_against_measurements": {"summary": "The valence offsets were compared with published measurements on 103 pairs, whatever face was measured, and the conduction offsets on 40, many of them derived from measured gaps. They were 0.91 and 0.93 eV off (root mean square). Half of the valence offsets were within 0.38 eV, but 19 missed by over 1 eV, and the worst by 3.9 eV. Sorted afterwards, those with a face that is said to be made neutral by a partly filled plane, or with a warning of a field, did no better than predicting no change, and those with a gap of over 6 eV were about 1.2 eV off. The work and the dipole are unchecked. About a fifth of the library was added after this comparison: most of its magnets, ordered alloys and semimetals, every crystal of over 24 atoms, and those with Pr, Nd or a noble gas.", "properties": {"valence offset": {"bar": "missed, with a mean error in a change of 0.92 eV, against a bar of 0.35 and 1.76 for predicting no change", "least_change_taken_as_resolved": "0.95 eV"}, "conduction offset": {"bar": "missed, with a mean error in a change of 0.70 eV, against a bar of 0.35 and 1.42 for predicting no change", "least_change_taken_as_resolved": "0.95 eV"}}}, "warnings": ["Nothing tests how far the two crystals would react in time, or whether this interface could be grown. Other faces, endings or oxygen contents can give very different values."], "caution": "Some of these results are doubtful; see the notes after them.", "substrate": {"formula": "LaCuOSe", "space_group": "P4/nmm", "lattice_lengths_A": [4.043, 4.043, 8.748], "face": "(100)", "cells_in_the_ending": 1, "outer_planes_before_relaxing": "LaCuOSe, LaCuOSe at 2.0 Å", "on_the_relaxed_bare_face": "each element's outermost atom lies at a depth of 0.0 Å for Se, 0.0 Å for O, 0.2 Å for La and 0.7 Å for Cu", "hse06_gap_eV": 2.62, "r2scan_rvv10_gap_without_spin_orbit_coupling_eV": 1.82, "spin_orbit_coupling_included": true, "bare_ionisation_energy_eV": 4.31, "bare_electron_affinity_eV": 1.68}, "film": {"formula": "HfS3", "space_group": "P2_1/m", "lattice_lengths_A": [5.096, 3.591, 8.996], "face": "(001)", "cells_in_the_ending": 1, "outer_planes_before_relaxing": "S₂, Hf at 1.6 Å, S at 2.5 Å", "on_the_relaxed_bare_face": "each element's outermost atom lies at a depth of 0.0 Å for S and 1.6 Å for Hf", "note": "The lattice lengths are the unstrained crystal's, and the bare levels the strained film's.", "hse06_gap_eV": 1.94, "r2scan_rvv10_gap_without_spin_orbit_coupling_eV": 1.41, "spin_orbit_coupling_included": true, "bare_ionisation_energy_eV": 6.48, "bare_electron_affinity_eV": 4.54}, "fit": "6 cells of HfS₃(001) on 3 of LaCuOSe(100), with [1-20] along [001], in 106.1 Å² and 252 atoms; the film is strained by −0.6% and −2.7% in the plane and +1.1% along its normal", "values": {"valence_offset_eV": -1.0, "conduction_offset_eV": -1.68, "work_of_separation_J_per_m2": 0.46, "shortest_distance_across_A": 3.16, "interface_dipole_eV": 1.17, "alignment": "staggered (type II), with the lower conduction edge in HfS₃ and the higher valence edge in LaCuOSe"}, "standard_errors": {}, "definitions": {"valence_offset_eV": "The film's valence edge less the substrate's.", "conduction_offset_eV": "The film's conduction edge less the substrate's.", "work_of_separation_J_per_m2": "The energy to part the interface into two relaxed slabs, with the film still strained.", "shortest_distance_across_A": "The shortest distance between an atom of the substrate and one of the film.", "interface_dipole_eV": "How far joining raises the film's levels against the substrate's, from where a common vacuum level puts them."}, "search": ["the learned potential PET-MAD, with D3's dispersion, relaxed 32 placings, and has a work of separation of 0.57 J/m² for this one", "LaCuOSe ends, before relaxing and in one cell of its face, in LaCuOSe, LaCuOSe at 2.0 Å", "HfS₃ ends, before relaxing and in one cell of its face, in S₂, Hf at 1.6 Å, S at 2.5 Å"], "other_endings": [], "bonding": "shortest distance across 3.16 Å (S–La, the film's atom first); contacts within 1.17 times their covalent radii and 0.7 Å of both atoms' shortest: S–La 4.7 per nm² at 3.16–3.63 Å", "structure": {"cell_A": [[0.0, 8.748, 0.0], [-12.128, 0.0, 0.0], [0.0, 0.0, 57.6]], "symbols": "La Cu O Se La Cu O Se La Cu O Se La Cu O Se La Cu O Se La Cu O Se La Cu O Se La Cu O Se La Cu O Se La Cu O Se La Cu O Se La Cu O Se La Cu O Se La Cu O Se La Cu O Se La Cu O Se La Cu O Se La Cu O Se La Cu O Se La Cu O Se La Cu O Se La Cu O Se La Cu O Se La Cu O Se La Cu O Se La Cu O Se La Cu O Se S S Hf S S Hf S S S S Hf S S Hf S S S S Hf S S Hf S S S S Hf S S Hf S S S S Hf S S Hf S S S S Hf S S Hf S S S S Hf S S Hf S S S S Hf S S Hf S S S S Hf S S Hf S S S S Hf S S Hf S S S S Hf S S Hf S S S S Hf S S Hf S S S S Hf S S Hf S S S S Hf S S Hf S S S S Hf S S Hf S S S S Hf S S Hf S S S S Hf S S Hf S S S S Hf S S Hf S S", "substrate_atoms": 108, "positions_from_the_learned_potential_A": [[-6.06, 2.94, 7.45], [-8.08, 8.45, 7.8], [-8.08, 3.96, 7.27], [-6.06, 7.38, 7.21], [-8.08, 5.52, 9.14], [-6.06, 8.58, 9.39], [-6.06, 4.32, 9.23], [-8.08, 1.45, 9.44], [-6.06, 3.16, 11.36], [-8.08, 8.65, 11.39], [-8.08, 4.39, 11.28], [-6.06, 7.19, 11.37], [-8.09, 5.61, 13.35], [-6.06, 0.0, 13.35], [-6.06, 4.37, 13.35], [-8.09, 1.47, 13.35], [-6.06, 3.14, 15.37], [-8.09, 0.0, 15.37], [-8.09, 4.37, 15.37], [-6.06, 7.28, 15.37], [-8.09, 5.61, 17.39], [-6.06, 0.0, 17.39], [-6.06, 4.37, 17.39], [-8.09, 1.47, 17.39], [-6.06, 3.16, 19.4], [-8.09, 8.71, 19.4], [-8.09, 4.4, 19.42], [-6.07, 7.23, 19.34], [-8.08, 5.54, 21.56], [-6.07, 8.7, 21.28], [-6.06, 4.32, 21.45], [-8.1, 1.51, 21.35], [-6.07, 3.04, 23.38], [-8.11, 8.43, 22.89], [-8.04, 4.12, 23.44], [-6.07, 7.36, 23.37], [-2.02, 2.94, 7.45], [-4.04, 8.45, 7.8], [-4.04, 3.96, 7.27], [-2.02, 7.38, 7.21], [-4.04, 5.52, 9.14], [-2.01, 8.58, 9.39], [-2.02, 4.32, 9.23], [-4.04, 1.45, 9.44], [-2.02, 3.16, 11.36], [-4.04, 8.65, 11.39], [-4.04, 4.39, 11.28], [-2.02, 7.19, 11.37], [-4.04, 5.61, 13.35], [-2.02, 0.0, 13.35], [-2.02, 4.37, 13.35], [-4.04, 1.47, 13.35], [-2.02, 3.14, 15.37], [-4.04, 0.0, 15.37], [-4.04, 4.37, 15.37], [-2.02, 7.28, 15.37], [-4.04, 5.61, 17.39], [-2.02, 0.0, 17.39], [-2.02, 4.37, 17.39], [-4.04, 1.47, 17.39], [-2.02, 3.17, 19.41], [-4.04, 8.7, 19.38], [-4.04, 4.4, 19.41], [-2.01, 7.24, 19.36], [-4.05, 5.54, 21.56], [-1.99, 8.69, 21.32], [-2.03, 4.32, 21.47], [-4.03, 1.51, 21.31], [-2.04, 3.09, 23.43], [-4.04, 8.45, 22.88], [-4.05, 4.09, 23.39], [-2.03, 7.35, 23.41], [-10.11, 2.94, 7.45], [-12.12, 8.45, 7.8], [-12.13, 3.96, 7.27], [-10.1, 7.38, 7.21], [-12.13, 5.52, 9.14], [-10.1, 8.58, 9.39], [-10.11, 4.32, 9.23], [-12.12, 1.45, 9.44], [-10.11, 3.16, 11.36], [-12.12, 8.65, 11.39], [-12.13, 4.39, 11.28], [-10.1, 7.19, 11.37], [0.0, 5.61, 13.35], [-10.11, 0.0, 13.35], [-10.11, 4.37, 13.35], [0.0, 1.47, 13.35], [-10.11, 3.14, 15.37], [0.0, 0.0, 15.37], [0.0, 4.37, 15.37], [-10.11, 7.28, 15.37], [0.0, 5.61, 17.39], [-10.11, 0.0, 17.39], [-10.11, 4.37, 17.39], [0.0, 1.47, 17.39], [-10.11, 3.17, 19.43], [-12.12, 8.72, 19.41], [-12.12, 4.4, 19.42], [-10.11, 7.23, 19.35], [-0.01, 5.54, 21.58], [-10.12, 8.67, 21.32], [-10.1, 4.31, 21.52], [-12.11, 1.51, 21.38], [-10.1, 3.2, 23.53], [-12.11, 8.41, 22.92], [-0.03, 4.14, 23.44], [-10.09, 7.26, 23.37], [-9.96, 6.66, 50.39], [-0.16, 4.92, 50.39], [-2.03, 5.79, 48.83], [-0.0, 7.25, 47.9], [-1.02, 4.33, 46.96], [-11.12, 5.79, 46.04], [-0.87, 6.65, 44.48], [-11.29, 7.83, 44.46], [-0.94, 4.43, 41.39], [-11.35, 5.6, 41.38], [-1.09, 6.47, 39.82], [-11.2, 7.92, 38.89], [-0.08, 5.01, 37.95], [-10.19, 6.46, 37.02], [-12.06, 7.33, 35.46], [-2.27, 5.59, 35.44], [-0.0, 5.1, 32.37], [-10.42, 6.27, 32.36], [-0.16, 7.14, 30.8], [-2.19, 5.68, 29.87], [-11.27, 5.69, 28.94], [-1.18, 4.24, 28.04], [-11.14, 8.02, 26.48], [-1.27, 6.28, 26.5], [-3.89, 6.66, 50.39], [-6.23, 4.92, 50.39], [-8.09, 5.79, 48.83], [-6.07, 7.25, 47.9], [-7.08, 4.33, 46.96], [-5.06, 5.79, 46.04], [-6.93, 6.65, 44.48], [-5.23, 7.83, 44.46], [-7.0, 4.43, 41.39], [-5.29, 5.6, 41.38], [-7.16, 6.47, 39.82], [-5.13, 7.92, 38.89], [-6.14, 5.01, 37.95], [-4.12, 6.46, 37.02], [-5.99, 7.33, 35.46], [-8.33, 5.59, 35.44], [-6.07, 5.1, 32.37], [-4.36, 6.27, 32.36], [-6.22, 7.14, 30.8], [-8.25, 5.69, 29.86], [-5.21, 5.68, 28.92], [-7.26, 4.25, 28.02], [-5.06, 7.98, 26.51], [-7.42, 6.26, 26.41], [-11.98, 0.83, 50.39], [-2.18, 7.84, 50.39], [-4.05, 8.71, 48.83], [-2.03, 1.42, 47.9], [-3.04, 7.25, 46.96], [-1.02, 8.71, 46.04], [-2.89, 0.82, 44.48], [-1.18, 2.0, 44.46], [-2.96, 7.34, 41.39], [-1.25, 8.51, 41.38], [-3.11, 0.63, 39.82], [-1.09, 2.09, 38.89], [-2.1, 7.92, 37.95], [-0.08, 0.63, 37.02], [-1.95, 1.49, 35.46], [-4.29, 8.51, 35.44], [-2.02, 8.02, 32.37], [-0.31, 0.44, 32.36], [-2.18, 1.31, 30.8], [-4.19, 8.59, 29.87], [-1.17, 8.61, 28.93], [-3.17, 7.14, 28.0], [-0.99, 2.17, 26.38], [-3.39, 0.46, 26.38], [-5.91, 0.83, 50.39], [-8.25, 7.84, 50.39], [-10.11, 8.71, 48.83], [-8.09, 1.42, 47.9], [-9.1, 7.25, 46.96], [-7.08, 8.71, 46.04], [-8.95, 0.82, 44.48], [-7.25, 2.0, 44.46], [-9.02, 7.34, 41.39], [-7.31, 8.51, 41.38], [-9.18, 0.63, 39.82], [-7.16, 2.09, 38.89], [-8.17, 7.92, 37.95], [-6.15, 0.63, 37.02], [-8.02, 1.49, 35.46], [-10.36, 8.51, 35.44], [-8.09, 8.02, 32.37], [-6.38, 0.44, 32.36], [-8.24, 1.31, 30.8], [-10.25, 8.59, 29.88], [-7.23, 8.6, 28.92], [-9.26, 7.15, 28.0], [-7.07, 2.15, 26.39], [-9.45, 0.46, 26.41], [-1.87, 3.74, 50.39], [-4.21, 2.0, 50.39], [-6.07, 2.87, 48.83], [-4.05, 4.33, 47.9], [-5.06, 1.41, 46.96], [-3.04, 2.87, 46.04], [-4.91, 3.74, 44.48], [-3.21, 4.92, 44.46], [-4.98, 1.51, 41.39], [-3.27, 2.68, 41.38], [-5.14, 3.55, 39.82], [-3.11, 5.01, 38.89], [-4.12, 2.09, 37.95], [-2.1, 3.55, 37.02], [-3.97, 4.41, 35.46], [-6.31, 2.68, 35.44], [-4.05, 2.18, 32.37], [-2.33, 3.36, 32.36], [-4.2, 4.22, 30.8], [-6.22, 2.77, 29.85], [-3.19, 2.77, 28.92], [-5.2, 1.28, 28.03], [-2.98, 5.09, 26.39], [-5.38, 3.39, 26.44], [-7.93, 3.74, 50.39], [-10.27, 2.0, 50.39], [-0.01, 2.87, 48.83], [-10.11, 4.33, 47.9], [-11.12, 1.41, 46.96], [-9.1, 2.87, 46.04], [-10.97, 3.74, 44.48], [-9.27, 4.92, 44.46], [-11.04, 1.51, 41.39], [-9.33, 2.68, 41.38], [-11.2, 3.55, 39.82], [-9.18, 5.01, 38.89], [-10.19, 2.09, 37.95], [-8.17, 3.55, 37.02], [-10.04, 4.41, 35.46], [-0.25, 2.68, 35.44], [-10.11, 2.18, 32.37], [-8.4, 3.36, 32.36], [-10.26, 4.22, 30.8], [-0.16, 2.77, 29.87], [-9.25, 2.76, 28.93], [-11.27, 1.28, 28.06], [-9.13, 5.09, 26.45], [-11.41, 3.35, 26.5]], "relaxed_positions_A": [[-6.06, 2.94, 7.45], [-8.08, 8.45, 7.8], [-8.08, 3.96, 7.27], [-6.06, 7.38, 7.21], [-8.08, 5.52, 9.14], [-6.06, 8.58, 9.39], [-6.06, 4.32, 9.23], [-8.08, 1.45, 9.44], [-6.06, 3.16, 11.36], [-8.08, 8.65, 11.39], [-8.08, 4.39, 11.28], [-6.06, 7.19, 11.37], [-8.09, 5.61, 13.35], [-6.06, 0.0, 13.35], [-6.06, 4.37, 13.35], [-8.09, 1.47, 13.35], [-6.06, 3.14, 15.37], [-8.09, 0.0, 15.37], [-8.09, 4.37, 15.37], [-6.06, 7.28, 15.37], [-8.09, 5.61, 17.39], [-6.06, 0.0, 17.39], [-6.06, 4.37, 17.39], [-8.09, 1.47, 17.39], [-6.07, 3.16, 19.42], [-8.09, 8.72, 19.42], [-8.09, 4.4, 19.44], [-6.07, 7.24, 19.35], [-8.08, 5.53, 21.57], [-6.07, 8.71, 21.3], [-6.07, 4.31, 21.5], [-8.09, 1.54, 21.37], [-6.07, 3.08, 23.49], [-8.1, 8.46, 22.89], [-8.07, 4.13, 23.49], [-6.06, 7.4, 23.39], [-2.02, 2.94, 7.45], [-4.04, 8.45, 7.8], [-4.04, 3.96, 7.27], [-2.02, 7.38, 7.21], [-4.04, 5.52, 9.14], [-2.01, 8.58, 9.39], [-2.02, 4.32, 9.23], [-4.04, 1.45, 9.44], [-2.02, 3.16, 11.36], [-4.04, 8.65, 11.39], [-4.04, 4.39, 11.28], [-2.02, 7.19, 11.37], [-4.04, 5.61, 13.35], [-2.02, 0.0, 13.35], [-2.02, 4.37, 13.35], [-4.04, 1.47, 13.35], [-2.02, 3.14, 15.37], [-4.04, 0.0, 15.37], [-4.04, 4.37, 15.37], [-2.02, 7.28, 15.37], [-4.04, 5.61, 17.39], [-2.02, 0.0, 17.39], [-2.02, 4.37, 17.39], [-4.04, 1.47, 17.39], [-2.02, 3.16, 19.41], [-4.04, 8.71, 19.41], [-4.04, 4.4, 19.43], [-2.02, 7.25, 19.36], [-4.05, 5.54, 21.57], [-2.0, 8.69, 21.32], [-2.02, 4.32, 21.5], [-4.04, 1.54, 21.34], [-2.04, 3.12, 23.47], [-4.03, 8.48, 22.87], [-4.05, 4.1, 23.44], [-2.02, 7.38, 23.42], [-10.11, 2.94, 7.45], [-12.12, 8.45, 7.8], [-12.13, 3.96, 7.27], [-10.1, 7.38, 7.21], [-12.13, 5.52, 9.14], [-10.1, 8.58, 9.39], [-10.11, 4.32, 9.23], [-12.12, 1.45, 9.44], [-10.11, 3.16, 11.36], [-12.12, 8.65, 11.39], [-12.13, 4.39, 11.28], [-10.1, 7.19, 11.37], [0.0, 5.61, 13.35], [-10.11, 0.0, 13.35], [-10.11, 4.37, 13.35], [0.0, 1.47, 13.35], [-10.11, 3.14, 15.37], [0.0, 0.0, 15.37], [0.0, 4.37, 15.37], [-10.11, 7.28, 15.37], [0.0, 5.61, 17.39], [-10.11, 0.0, 17.39], [-10.11, 4.37, 17.39], [0.0, 1.47, 17.39], [-10.11, 3.16, 19.42], [-12.13, 8.72, 19.43], [-12.12, 4.39, 19.44], [-10.11, 7.25, 19.36], [-0.0, 5.54, 21.58], [-10.11, 8.69, 21.32], [-10.1, 4.3, 21.53], [-12.12, 1.54, 21.39], [-10.1, 3.16, 23.53], [-12.11, 8.45, 22.9], [-0.02, 4.13, 23.48], [-10.09, 7.33, 23.4], [-9.96, 6.64, 50.44], [-0.16, 4.9, 50.43], [-2.03, 5.77, 48.87], [-0.0, 7.23, 47.94], [-1.01, 4.31, 47.0], [-11.12, 5.77, 46.08], [-0.87, 6.63, 44.53], [-11.29, 7.81, 44.51], [-0.94, 4.41, 41.43], [-11.35, 5.58, 41.42], [-1.09, 6.45, 39.86], [-11.2, 7.9, 38.93], [-0.08, 4.99, 37.99], [-10.19, 6.44, 37.06], [-12.06, 7.31, 35.51], [-2.27, 5.57, 35.49], [-0.0, 5.08, 32.41], [-10.42, 6.25, 32.4], [-0.16, 7.12, 30.84], [-2.19, 5.66, 29.92], [-11.27, 5.66, 28.98], [-1.19, 4.24, 28.04], [-11.22, 7.91, 26.56], [-1.21, 6.32, 26.56], [-3.89, 6.64, 50.44], [-6.23, 4.9, 50.43], [-8.09, 5.77, 48.87], [-6.07, 7.23, 47.94], [-7.08, 4.31, 47.0], [-5.06, 5.77, 46.08], [-6.93, 6.63, 44.53], [-5.23, 7.81, 44.51], [-7.0, 4.41, 41.43], [-5.29, 5.58, 41.42], [-7.16, 6.45, 39.86], [-5.13, 7.9, 38.93], [-6.14, 4.99, 37.99], [-4.12, 6.44, 37.06], [-5.99, 7.31, 35.51], [-8.33, 5.57, 35.49], [-6.07, 5.08, 32.41], [-4.36, 6.25, 32.4], [-6.22, 7.12, 30.84], [-8.24, 5.66, 29.88], [-5.22, 5.67, 28.97], [-7.23, 4.19, 28.0], [-5.07, 7.95, 26.54], [-7.42, 6.23, 26.41], [-11.98, 0.81, 50.44], [-2.18, 7.82, 50.43], [-4.05, 8.68, 48.87], [-2.03, 1.4, 47.94], [-3.04, 7.23, 47.0], [-1.02, 8.69, 46.08], [-2.89, 0.8, 44.53], [-1.18, 1.98, 44.51], [-2.96, 7.32, 41.43], [-1.25, 8.49, 41.42], [-3.11, 0.61, 39.86], [-1.09, 2.07, 38.93], [-2.1, 7.9, 37.99], [-0.08, 0.61, 37.06], [-1.95, 1.47, 35.51], [-4.29, 8.49, 35.49], [-2.02, 8.0, 32.41], [-0.31, 0.42, 32.4], [-2.18, 1.29, 30.84], [-4.2, 8.58, 29.89], [-1.18, 8.59, 28.98], [-3.17, 7.1, 28.01], [-1.0, 2.14, 26.41], [-3.39, 0.43, 26.4], [-5.91, 0.81, 50.44], [-8.25, 7.82, 50.43], [-10.11, 8.68, 48.87], [-8.09, 1.4, 47.94], [-9.1, 7.23, 47.0], [-7.08, 8.69, 46.08], [-8.95, 0.8, 44.53], [-7.25, 1.98, 44.51], [-9.02, 7.32, 41.43], [-7.31, 8.49, 41.42], [-9.18, 0.61, 39.86], [-7.15, 2.07, 38.93], [-8.17, 7.9, 37.99], [-6.15, 0.61, 37.06], [-8.02, 1.47, 35.51], [-10.36, 8.49, 35.49], [-8.09, 8.0, 32.41], [-6.38, 0.42, 32.4], [-8.24, 1.29, 30.84], [-10.25, 8.57, 29.92], [-7.23, 8.58, 28.97], [-9.26, 7.14, 28.0], [-7.2, 2.05, 26.47], [-9.33, 0.51, 26.48], [-1.87, 3.72, 50.44], [-4.2, 1.98, 50.43], [-6.07, 2.85, 48.87], [-4.05, 4.31, 47.94], [-5.06, 1.39, 47.0], [-3.04, 2.85, 46.08], [-4.91, 3.72, 44.53], [-3.21, 4.9, 44.51], [-4.98, 1.49, 41.43], [-3.27, 2.66, 41.42], [-5.13, 3.53, 39.86], [-3.11, 4.99, 38.93], [-4.12, 2.07, 37.99], [-2.1, 3.53, 37.06], [-3.97, 4.39, 35.51], [-6.31, 2.66, 35.49], [-4.04, 2.16, 32.41], [-2.33, 3.34, 32.4], [-4.2, 4.2, 30.84], [-6.23, 2.75, 29.89], [-3.18, 2.74, 28.97], [-5.22, 1.3, 28.01], [-3.11, 4.99, 26.49], [-5.23, 3.46, 26.52], [-7.93, 3.72, 50.44], [-10.27, 1.98, 50.43], [-0.01, 2.85, 48.87], [-10.11, 4.31, 47.94], [-11.12, 1.39, 47.0], [-9.1, 2.85, 46.08], [-10.97, 3.72, 44.53], [-9.27, 4.9, 44.51], [-11.04, 1.49, 41.43], [-9.33, 2.66, 41.42], [-11.2, 3.53, 39.86], [-9.18, 4.99, 38.93], [-10.19, 2.07, 37.99], [-8.17, 3.53, 37.06], [-10.04, 4.39, 35.51], [-0.25, 2.66, 35.49], [-10.11, 2.16, 32.41], [-8.4, 3.34, 32.4], [-10.26, 4.2, 30.84], [-0.16, 2.74, 29.89], [-9.25, 2.75, 28.98], [-11.25, 1.24, 28.04], [-9.14, 5.06, 26.47], [-11.41, 3.33, 26.51]], "largest_force_eV_per_A": 0.053}, "notes_on_the_results": {"warnings": ["The slab of LaCuOSe carries a field, by which its levels are put 0.16 eV higher at the interface than in its middle. The values are less sure for that.", "The joined cell has next to no gap in r²SCAN, so the offsets depend on how the states there are filled."]}, "run_times": ["structure search with the learned potential PET-MAD and D3 (252 atoms): 458 s on 16 vCPUs (Intel Xeon).", "r²SCAN+rVV10 potentials and edges of a bulk crystal in our DFT code, 2 runs (8 atoms): 5 to 7 s each on 16 vCPUs (AMD EPYC, Intel Xeon).", "HSE06 band edges of a bulk crystal in our DFT code, 2 runs (8 atoms): 13 to 14 s each on 16 vCPUs (Intel Xeon).", "r²SCAN+rVV10 relaxation of a slab in our DFT code, 3 runs (108 to 252 atoms): 158 to 3,204 s each on 16 vCPUs (AMD EPYC).", "r²SCAN+rVV10 single point of a slab in our DFT code (252 atoms): 437 s on 60 vCPUs (AMD EPYC).", "r²SCAN+rVV10 single point of a slab in our DFT code, 2 runs (108 to 144 atoms): 161 to 266 s each on 16 vCPUs (Intel Xeon)."]}